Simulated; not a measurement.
{"material": "I4/mcm Ta₂Ni(110) on P6₃/mmc LaSeF(0001)", "family": "metals on semiconductors and insulators", "design": {"substrate": "LaSeF", "film": "Ta2Ni", "fit": 1}, "method": "One abrupt interface between two stoichiometric slabs in vacuum, at 0 K, with the film strained to the substrate. Indices are on the axes of each space group's standard setting. Each crystal was relaxed beforehand in r²SCAN+rVV10 in VASP. The learned potential PET-MAD ranked its faces and endings, and with D3 chose the arrangement, and but for magnetic metals and some other magnets set the film's thinning and inner displacements and each slab's far face, which DFT holds as they are. r²SCAN+rVV10 in our DFT code (PAW, 480 eV, dipole correction) relaxed up to 6 Å on each side of the interface, and the same atoms of each slab alone, for up to three pairs of endings. The values are those of the pair with the highest work of separation less the cost of its two cuts, which is the potential's less what the bare slabs gain in DFT. Band edges are those of the unstrained bulk crystals in HSE06, plus any spin–orbit shift from r²SCAN in VASP, lined up by the atoms' potentials in each slab's middle, and followed to the interface along any field there.", "check_against_measurements": {"summary": "The barriers were compared with published measurements on 249 pairs, whatever face was measured and with a pair's two barriers related by its measured gap, and were 0.45 eV off for electrons and 0.53 for holes (root mean square), with the largest misses on wide gaps. Their differences between two substrates under one metal beat predicting none, though for electrons only narrowly without the gaps of over 5 eV, but those between two metals on one substrate didn't: they were 0.44 eV off against 0.38, though 70% of those measured at 0.2 eV or more had the right sign. The works were compared with those of 62 pairs, mostly from liquid drops on ceramics or glass and then raised by 28% (the median by which the solid metals' calculated surface energies exceed their liquids' measured surface tensions), and were 0.76 J/m² too high on average, most of all on nitrides, SiC and diamond, and their differences were worse than predicting none (1.04 against 0.54 J/m²). The dipole is unchecked. Where two metals' barriers were calculated to differ by 0.65 eV or more, the measured difference was typically a third of that, so a ranking of metals is the calculation's, and may not hold in real contacts. The 25 electron barriers that were calculated at 0.6 eV or less, with 1.5 eV or more for holes, were 0.5 eV too low on average. About a fifth of the library was added after this comparison: most of its magnets, ordered alloys and semimetals, every crystal of over 24 atoms, and those with Pr, Nd or a noble gas. Eleven electron barriers with those metals, seven of them Cr's, were then 0.77 eV off, or 0.43 without Cr on BN, which was 2.2 eV too low. Three more were stopped unfinished.", "properties": {"electron barrier": {"bar": "missed, with an error in a change of substrate of 0.63 eV, against a bar of 0.40 and 1.31 for predicting no change", "least_change_taken_as_resolved": "0.65 eV"}, "hole barrier": {"bar": "missed, with an error in a change of substrate of 0.80 eV, against a bar of 0.40 and 1.71 for predicting no change", "least_change_taken_as_resolved": "0.8 eV"}}, "failed": {"a barrier's change between two metals on one substrate": "an error of 0.44 eV, against a bar of 0.40 and 0.38 for predicting no change", "work of separation": "an error in a change of 1.04 J/m², against a bar of 0.45 and 0.54 for predicting no change"}}, "known_limit": "Against measurements of liquid metals on crystals with a gap, this method's works of separation did worse than predicting no change. They are those of ideal, clean faces, and can be many times the measured ones, above all on diamond, SiC and nitrides.", "warnings": ["Nothing tests how far the two crystals would react in time, or whether this interface could be grown. Other faces, endings or oxygen contents can give very different values."], "caution": "Some of these results are doubtful; see the notes after them.", "substrate": {"formula": "LaSeF", "space_group": "P6_3/mmc", "lattice_lengths_A": [4.205, 4.205, 8.193], "face": "(0001)", "cells_in_the_ending": 2, "outer_planes_before_relaxing": "Se, La₂F₂ at 2.0 Å", "on_the_relaxed_bare_face": "each element's outermost atom lies at a depth of 0.0 Å for Se, 1.3 Å for F and 1.6 Å for La", "hse06_gap_eV": 2.45, "r2scan_rvv10_gap_without_spin_orbit_coupling_eV": 2.08, "spin_orbit_coupling_included": true, "bare_ionisation_energy_eV": 7.1, "bare_electron_affinity_eV": 4.66}, "film": {"formula": "Ta2Ni", "space_group": "I4/mcm", "lattice_lengths_A": [6.167, 6.167, 4.831], "face": "(110)", "cells_in_the_ending": 1, "outer_planes_before_relaxing": "Ta₂, Ta at 1.4 Å, Ni₂ at 2.2 Å, Ta at 3.0 Å", "on_the_relaxed_bare_face": "each element's outermost atom lies at a depth of 0.0 Å for Ta and 2.1 Å for Ni", "note": "The lattice lengths are the unstrained crystal's, and the bare levels the strained film's.", "bare_work_function_eV": 4.03}, "fit": "3 cells of Ta₂Ni(110) on 4 of LaSeF(0001), with [1-10] along [11-20], in 61.3 Å² and 114 atoms; the film is strained by +0.5% and −3.6% in the plane and +2.1% along its normal", "values": {"electron_barrier_eV": 0.1, "hole_barrier_eV": 2.35, "work_of_separation_J_per_m2": 1.82, "shortest_distance_across_A": 2.54, "interface_dipole_eV": -0.73}, "standard_errors": {"electron_barrier_eV": 0.2, "hole_barrier_eV": 0.2, "interface_dipole_eV": 0.2}, "definitions": {"electron_barrier_eV": "The substrate's conduction edge less the Fermi level.", "hole_barrier_eV": "The Fermi level less the substrate's valence edge.", "work_of_separation_J_per_m2": "The energy to part the interface into two relaxed slabs, with the film still strained.", "shortest_distance_across_A": "The shortest distance between an atom of the substrate and one of the film.", "interface_dipole_eV": "How far joining raises the film's levels against the substrate's, from where a common vacuum level puts them.", "standard_errors": "Rough allowances for tied endings, a field in a slab, charge in r²SCAN's bands or a semimetal's gap on the k-mesh. They aren't statistical, and leave out the method's own error."}, "search": ["the learned potential PET-MAD, with D3's dispersion, relaxed 96 placings of 6 pairs of endings, and has a work of separation of 1.86 J/m² for this one", "LaSeF(0001) is made neutral by a partly filled outer plane, and ends, before relaxing and in 2 cells of its face, in Se, La₂F₂ at 2.0 Å", "Ta₂Ni ends, before relaxing and in one cell of its face, in Ta₂, Ta at 1.4 Å, Ni₂ at 2.2 Å, Ta at 3.0 Å"], "other_endings": ["in the same DFT with Ta₂Ni ending in Ni₂, Ta at 0.8 Å, Ta₂ at 2.2 Å, which ranks 0.31 J/m² behind: electron barrier 0.08 eV, hole barrier 2.37 eV, dipole −0.28 eV and work of separation 1.69 J/m², with a bare work function of 4.45 eV for Ta₂Ni and Ta–Se nearest across (its joined cell's furthest atom, of Se, moved 0.35 Å; less sure, for charge in r²SCAN's own bands)", "in the same DFT with Ta₂Ni ending in Ta, Ni₂ at 0.8 Å, Ta at 1.6 Å, Ta₂ at 3.0 Å, which ranks 0.44 J/m² behind: electron barrier 0.01 eV, hole barrier 2.44 eV, dipole −0.66 eV and work of separation 1.39 J/m², with a bare work function of 4.01 eV for Ta₂Ni and Ta–F nearest across (its joined cell's furthest atom, of F, moved 2.02 Å; less sure, for charge in r²SCAN's own bands and a rearranged joined cell)"], "bonding": "shortest distance across 2.54 Å (Ta–Se, the film's atom first); contacts within 1.17 times their covalent radii and 0.7 Å of both atoms' shortest: Ta–Se 13.1 per nm² at 2.54–3.14 Å, Ta–La 3.3 per nm² at 3.79–3.88 Å", "structure": {"cell_A": [[-8.411, 0.0, 0.0], [4.205, -7.284, 0.0], [0.0, 0.0, 46.08]], "symbols": "Se La F La F Se Se La F La F Se Se La F La F Se Se La F La F Se Se La F La F Se Se La F La F Se Se La F La F Se Se La F La F Se Se La F La F Se Se La F La F Se Ta Ni Ni Ta Ta Ta Ta Ni Ni Ta Ta Ta Ta Ni Ni Ta Ta Ta Ta Ni Ni Ta Ta Ta Ta Ni Ni Ta Ta Ta Ta Ni Ni Ta Ta Ta Ta Ni Ni Ta Ta Ta Ta Ni Ni Ta Ta Ta Ta Ni Ni Ta Ta Ta", "substrate_atoms": 60, "positions_from_the_learned_potential_A": [[-6.18, -3.57, 6.54], [0.09, -2.38, 8.13], [-2.37, -1.37, 7.83], [-2.2, -6.13, 8.57], [-4.11, -4.8, 8.46], [2.03, -3.68, 10.44], [-2.04, -3.6, 10.4], [-2.1, -1.21, 12.47], [0.0, -2.43, 12.47], [-4.21, -4.86, 12.47], [-2.1, -6.07, 12.47], [2.1, -3.64, 14.52], [-2.1, -3.64, 14.52], [0.0, -2.43, 16.56], [-2.1, -1.21, 16.56], [-2.1, -6.07, 16.56], [-4.21, -4.86, 16.56], [2.1, -3.64, 18.61], [-2.1, -3.64, 18.61], [-2.1, -1.21, 20.66], [0.0, -2.43, 20.66], [-4.21, -4.86, 20.66], [-2.1, -6.07, 20.66], [2.1, -3.67, 22.75], [-2.11, -3.62, 22.74], [0.0, -2.42, 24.73], [-2.1, -1.15, 24.92], [-2.1, -6.08, 24.6], [-4.23, -4.89, 24.9], [-2.0, -3.61, 26.56], [-4.08, -7.21, 6.54], [2.2, -6.02, 8.13], [-0.27, -5.01, 7.83], [-4.3, -2.49, 8.57], [-6.21, -1.16, 8.46], [-0.07, -0.04, 10.44], [0.07, -7.24, 10.4], [0.0, -4.86, 12.47], [2.1, -6.07, 12.47], [-6.31, -1.21, 12.47], [-4.21, -2.43, 12.47], [0.0, 0.0, 14.52], [-4.21, -0.0, 14.52], [2.1, -6.07, 16.56], [0.0, -4.86, 16.56], [-4.21, -2.43, 16.56], [-6.31, -1.21, 16.56], [0.0, 0.0, 18.61], [-4.21, -0.0, 18.61], [0.0, -4.86, 20.66], [2.1, -6.07, 20.66], [-6.31, -1.21, 20.66], [-4.21, -2.43, 20.66], [4.17, -7.28, 22.76], [0.04, -7.28, 22.75], [2.13, -6.04, 24.86], [0.05, -4.87, 24.83], [-4.22, -2.44, 24.66], [-6.36, -1.24, 24.77], [-4.53, -0.15, 26.77], [-0.8, -0.69, 39.54], [1.31, -4.34, 39.07], [1.31, -6.77, 39.07], [-5.0, -5.55, 38.15], [-2.15, -0.69, 36.82], [-7.86, -0.69, 36.81], [-5.0, -5.55, 35.43], [1.3, -6.76, 34.63], [1.31, -4.34, 34.63], [-0.8, -0.69, 33.8], [2.05, -5.55, 32.43], [-3.65, -5.55, 32.43], [-0.79, -0.71, 30.99], [1.32, -4.32, 30.26], [1.33, -6.76, 30.23], [-5.0, -5.57, 29.14], [-2.12, -0.72, 28.09], [-7.87, -0.65, 28.06], [-0.8, -5.55, 39.54], [-2.9, -1.91, 39.07], [-2.9, -4.34, 39.07], [-0.8, -3.12, 38.15], [-2.15, -5.55, 36.82], [0.56, -5.55, 36.81], [-0.8, -3.12, 35.43], [-2.9, -4.34, 34.63], [-2.9, -1.91, 34.63], [-0.8, -5.55, 33.8], [-2.15, -3.13, 32.42], [0.54, -3.12, 32.43], [-0.79, -5.54, 31.01], [-2.88, -1.92, 30.24], [-2.89, -4.35, 30.23], [-0.75, -3.1, 29.16], [-2.09, -5.67, 28.15], [0.65, -5.48, 28.19], [-5.0, -3.12, 39.54], [-2.9, -6.77, 39.07], [-7.11, -1.91, 39.07], [-5.0, -0.69, 38.15], [-6.36, -3.12, 36.82], [-3.65, -3.12, 36.81], [-5.0, -0.69, 35.43], [-7.11, -1.91, 34.63], [-2.9, -6.76, 34.63], [-5.0, -3.12, 33.8], [-6.35, -0.69, 32.43], [-3.66, -0.69, 32.42], [-5.01, -3.13, 31.04], [-2.93, -6.76, 30.26], [-7.12, -1.91, 30.23], [-5.03, -0.71, 29.41], [-6.38, -3.1, 28.07], [-3.8, -3.12, 28.26]], "relaxed_positions_A": [[-6.18, -3.57, 6.54], [0.09, -2.38, 8.13], [-2.37, -1.37, 7.83], [-2.2, -6.13, 8.57], [-4.11, -4.8, 8.46], [2.03, -3.68, 10.44], [-2.04, -3.6, 10.4], [-2.1, -1.21, 12.47], [0.0, -2.43, 12.47], [-4.21, -4.86, 12.47], [-2.1, -6.07, 12.47], [2.1, -3.64, 14.52], [-2.1, -3.64, 14.52], [0.0, -2.43, 16.56], [-2.1, -1.21, 16.56], [-2.1, -6.07, 16.56], [-4.21, -4.86, 16.56], [2.1, -3.64, 18.61], [-2.1, -3.64, 18.61], [-2.1, -1.21, 20.66], [0.0, -2.43, 20.66], [-4.21, -4.86, 20.66], [-2.1, -6.07, 20.66], [2.11, -3.69, 22.72], [-2.07, -3.63, 22.7], [0.06, -2.43, 24.77], [-2.11, -1.14, 24.94], [-2.06, -6.09, 24.59], [-4.18, -4.88, 24.84], [-1.98, -3.63, 26.58], [-4.08, -7.21, 6.54], [2.2, -6.02, 8.13], [-0.27, -5.01, 7.83], [-4.3, -2.49, 8.57], [-6.21, -1.16, 8.46], [-0.07, -0.04, 10.44], [0.07, -7.24, 10.4], [0.0, -4.86, 12.47], [2.1, -6.07, 12.47], [-6.31, -1.21, 12.47], [-4.21, -2.43, 12.47], [0.0, 0.0, 14.52], [-4.21, 0.0, 14.52], [2.1, -6.07, 16.56], [0.0, -4.86, 16.56], [-4.21, -2.43, 16.56], [-6.31, -1.21, 16.56], [0.0, 0.0, 18.61], [-4.21, 0.0, 18.61], [0.0, -4.86, 20.66], [2.1, -6.07, 20.66], [-6.31, -1.21, 20.66], [-4.21, -2.43, 20.66], [4.17, -7.28, 22.73], [0.06, -7.28, 22.71], [2.21, -6.04, 24.94], [0.09, -4.92, 24.87], [-4.19, -2.44, 24.62], [-6.32, -1.24, 24.62], [-4.71, -0.33, 26.9], [-0.83, -0.68, 39.61], [1.27, -4.33, 39.14], [1.27, -6.76, 39.14], [-5.04, -5.54, 38.22], [-2.19, -0.69, 36.88], [-7.89, -0.68, 36.88], [-5.04, -5.54, 35.5], [1.27, -6.75, 34.69], [1.27, -4.33, 34.69], [-0.83, -0.68, 33.87], [2.02, -5.56, 32.47], [-3.69, -5.52, 32.47], [-0.83, -0.7, 31.0], [1.26, -4.32, 30.29], [1.3, -6.75, 30.26], [-5.03, -5.53, 29.16], [-2.17, -0.68, 28.12], [-7.89, -0.62, 28.07], [-0.83, -5.54, 39.61], [-2.94, -1.9, 39.14], [-2.94, -4.33, 39.14], [-0.84, -3.11, 38.22], [-2.19, -5.54, 36.88], [0.52, -5.54, 36.88], [-0.84, -3.11, 35.5], [-2.94, -4.33, 34.69], [-2.94, -1.9, 34.69], [-0.83, -5.54, 33.87], [-2.18, -3.12, 32.47], [0.52, -3.1, 32.49], [-0.84, -5.51, 31.05], [-2.91, -1.9, 30.29], [-2.92, -4.31, 30.24], [-0.78, -3.1, 29.15], [-2.13, -5.67, 28.18], [0.59, -5.5, 28.19], [-5.04, -3.11, 39.61], [-2.94, -6.76, 39.14], [-7.14, -1.9, 39.14], [-5.04, -0.68, 38.22], [-6.4, -3.11, 36.88], [-3.69, -3.11, 36.88], [-5.04, -0.68, 35.5], [-7.14, -1.9, 34.69], [-2.94, -6.75, 34.69], [-5.04, -3.11, 33.87], [-6.39, -0.7, 32.49], [-3.69, -0.68, 32.48], [-5.05, -3.14, 31.05], [-2.97, -6.74, 30.32], [-7.18, -1.91, 30.28], [-5.07, -0.7, 29.51], [-6.43, -3.07, 28.08], [-3.83, -3.04, 28.22]], "largest_force_eV_per_A": 0.073}, "notes_on_the_results": {"warnings": ["LaSeF's bare levels, and so the dipole, are those of its partly filled plane, and may be far from a real surface's. So may the line-up, where the crystals hardly bond.", "The Fermi level has reached r²SCAN's own conduction band, whose carriers hold it back, so the barriers are less sure. The edges are read just behind the relaxed atoms."]}, "run_times": ["structure search with the learned potential PET-MAD and D3 (114 atoms): 292 s on 16 vCPUs (AMD EPYC).", "r²SCAN+rVV10 potentials and edges of a bulk crystal in our DFT code (6 atoms): 6 s on 16 vCPUs (AMD EPYC).", "HSE06 band edges of a bulk crystal in our DFT code (6 atoms): 10 s on 16 vCPUs (AMD EPYC).", "r²SCAN+rVV10 relaxation of a slab in our DFT code, 7 runs (54 to 114 atoms): 55 to 1,434 s each on 16 vCPUs (Intel Xeon).", "r²SCAN+rVV10 single point of a slab in our DFT code, 3 runs (114 atoms): 313 to 498 s each on 60 vCPUs (AMD EPYC, Intel Xeon).", "r²SCAN+rVV10 single point of a slab in our DFT code, 4 runs (54 to 60 atoms): 108 to 260 s each on 16 vCPUs (Intel Xeon)."]}